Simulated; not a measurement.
{"material": "amorphous La₅₂Si₄₈ oxide", "family": "silicate, aluminate and oxynitride glasses", "design": {"Al": 0, "Mg": 0, "Sr": 0, "La": 52, "Y": 0, "Sc": 0, "Ta": 0, "Ti": 0, "nitrogen": 0}, "nominal_atomic_percent": {"La": 18.98, "Si": 17.52, "O": 63.5}, "method": "One small cell of this glass, which a learned potential quenched from the melt. r²SCAN in the DFT code relaxed the atoms without spin, in a cell whose volume the potential had set, and HSE06 was run on the result. A gap lies between a cell's highest filled and lowest empty levels at Γ, so tail and defect states count. The formation energy is from the elements' crystals and O₂ and N₂ molecules, with no correction. The quench is many orders of magnitude faster than any real melt's, and the glass has no hydrogen or pores, so a deposited film may be denser or lighter. This composition may crystallise or unmix when it is really melted.", "check_against_measurements": "None of these values has been checked against measurements.", "atoms_in_the_cell": {"La": 16, "O": 52, "Si": 14}, "shows_crystalline_order": false, "formation_energy_ev_per_atom": -3.388, "r2scan_gap_ev": 4.548, "hse06_gap_ev": 5.729, "relaxation": {"converged": true, "steps": 6, "energy_change_ev": -0.115, "largest_force_left_ev_per_angstrom": 0.03}, "structure_from_the_learned_potential": {"cubic_cell_side_angstrom": 10.693, "positions_angstrom": {"La": [[2.129, 1.957, 7.576], [6.692, 5.938, 2.85], [5.486, 2.138, 0.277], [8.942, 2.578, 7.672], [0.293, 0.818, 4.644], [1.207, 9.356, 9.643], [10.298, 4.337, 3.514], [9.779, 8.003, 4.476], [0.457, 5.637, 8.812], [3.0, 6.962, 3.676], [4.495, 6.105, 10.634], [3.783, 3.107, 3.776], [7.847, 7.249, 9.029], [5.684, 10.01, 8.333], [7.354, 9.564, 1.302], [4.777, 6.147, 6.879]], "O": [[4.504, 5.929, 2.347], [8.786, 3.623, 1.274], [6.451, 9.418, 5.819], [2.18, 5.33, 10.608], [3.184, 7.828, 6.042], [1.213, 7.889, 7.862], [4.045, 2.626, 6.28], [5.023, 1.626, 8.5], [1.627, 1.019, 9.846], [3.754, 3.544, 1.033], [6.57, 3.027, 6.624], [4.905, 10.478, 10.621], [7.645, 0.46, 7.243], [7.539, 2.886, 9.734], [8.66, 2.958, 5.112], [6.202, 3.677, 4.019], [9.913, 1.426, 0.195], [2.672, 0.776, 3.95], [6.562, 4.817, 0.534], [5.482, 7.407, 8.771], [9.118, 7.369, 6.803], [4.842, 4.232, 8.345], [1.39, 3.332, 5.015], [3.142, 8.399, 10.377], [10.423, 7.579, 10.468], [1.135, 3.043, 0.906], [8.877, 5.18, 9.769], [6.782, 1.135, 4.812], [1.982, 4.713, 2.612], [8.928, 10.211, 5.016], [4.648, 9.536, 3.912], [4.741, 1.169, 2.458], [7.431, 9.383, 9.65], [0.318, 3.118, 9.089], [8.573, 5.845, 4.705], [5.295, 8.218, 1.171], [0.126, 1.375, 6.823], [10.212, 6.468, 2.382], [8.078, 7.218, 0.95], [9.603, 4.796, 7.026], [5.384, 7.13, 4.708], [0.921, 5.951, 4.932], [7.108, 5.816, 7.026], [2.481, 10.081, 7.493], [3.355, 5.11, 5.083], [7.593, 1.244, 1.443], [9.702, 8.978, 1.994], [0.99, 9.131, 5.38], [3.17, 9.755, 1.889], [7.16, 8.451, 3.47], [1.939, 4.704, 7.256], [9.921, 1.911, 2.811]], "Si": [[9.676, 7.509, 1.249], [7.068, 2.75, 5.034], [5.9, 8.641, 4.467], [5.147, 2.897, 7.464], [7.946, 4.183, 10.618], [2.266, 4.213, 1.099], [7.563, 10.688, 5.715], [4.145, 9.229, 0.652], [1.827, 4.794, 5.655], [8.579, 5.873, 6.363], [3.81, 0.015, 3.093], [1.98, 8.736, 6.652], [0.59, 2.151, 10.364], [9.025, 1.975, 1.48]]}}, "structure_relaxed_by_dft": {"cubic_cell_side_angstrom": 10.693, "positions_angstrom": {"La": [[2.1, 1.961, 7.584], [6.682, 5.964, 2.817], [5.471, 2.121, 0.266], [8.924, 2.572, 7.693], [0.26, 0.816, 4.651], [1.222, 9.357, 9.636], [10.308, 4.355, 3.51], [9.737, 8.017, 4.493], [0.449, 5.646, 8.789], [2.994, 6.964, 3.697], [4.486, 6.083, 10.593], [3.785, 3.081, 3.79], [7.847, 7.241, 9.032], [5.685, 9.98, 8.348], [7.389, 9.585, 1.294], [4.826, 6.13, 6.859]], "O": [[4.493, 5.91, 2.326], [8.745, 3.677, 1.304], [6.46, 9.375, 5.826], [2.169, 5.344, 10.62], [3.218, 7.865, 6.091], [1.203, 7.875, 7.853], [4.044, 2.616, 6.302], [5.03, 1.625, 8.528], [1.611, 1.022, 9.864], [3.754, 3.545, 0.999], [6.572, 3.024, 6.666], [4.922, 10.462, 10.64], [7.635, 0.444, 7.252], [7.506, 2.902, 9.767], [8.65, 2.903, 5.144], [6.193, 3.677, 4.058], [9.885, 1.479, 0.186], [2.674, 0.755, 3.957], [6.561, 4.901, 0.479], [5.489, 7.413, 8.733], [9.166, 7.327, 6.782], [4.819, 4.231, 8.356], [1.407, 3.305, 5.025], [3.17, 8.385, 10.381], [10.461, 7.575, 10.466], [1.126, 3.061, 0.899], [8.903, 5.169, 9.763], [6.726, 1.128, 4.838], [1.998, 4.698, 2.617], [8.902, 10.237, 5.001], [4.683, 9.555, 3.902], [4.733, 1.181, 2.463], [7.435, 9.399, 9.644], [0.326, 3.117, 9.074], [8.575, 5.826, 4.685], [5.323, 8.193, 1.16], [0.093, 1.374, 6.801], [10.219, 6.488, 2.383], [8.109, 7.247, 0.929], [9.608, 4.76, 7.008], [5.368, 7.133, 4.665], [0.918, 5.925, 4.955], [7.129, 5.813, 7.013], [2.411, 10.099, 7.493], [3.358, 5.109, 5.092], [7.585, 1.273, 1.46], [9.727, 9.002, 1.97], [1.006, 9.097, 5.348], [3.189, 9.739, 1.894], [7.183, 8.433, 3.474], [1.952, 4.687, 7.263], [9.924, 1.953, 2.803]], "Si": [[9.706, 7.53, 1.24], [7.051, 2.737, 5.066], [5.914, 8.639, 4.455], [5.137, 2.891, 7.486], [7.937, 4.21, 10.611], [2.27, 4.215, 1.095], [7.532, 10.686, 5.719], [4.169, 9.205, 0.663], [1.834, 4.771, 5.664], [8.598, 5.847, 6.342], [3.816, 0.016, 3.091], [1.971, 8.738, 6.651], [0.583, 2.164, 10.361], [9.003, 2.022, 1.486]]}}, "run_times": ["a learned potential's quench at 7 K/ps in LAMMPS, 4 melts to a run, 4 runs (400 atoms): 2,274 to 2,333 s each on 4 vCPUs (Intel Xeon).", "a learned potential's quench of 6 small cells in LAMMPS (82 atoms): 184 s on 4 vCPUs (AMD EPYC).", "r²SCAN relaxation, 6 runs (77 to 82 atoms): 36 to 179 s each on 16 vCPUs (AMD EPYC, Intel Xeon).", "r²SCAN single point, 6 runs (77 to 82 atoms): 8 to 16 s each on 16 vCPUs (AMD EPYC, Intel Xeon).", "HSE06 single point, 6 runs (77 to 82 atoms): 20 to 63 s each on 16 vCPUs (AMD EPYC, Intel Xeon)."]}